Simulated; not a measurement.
{"formula": "Ba2Pd3Cu", "space_group": "R-3m", "property": "Bader charges", "method": {"name": "r²SCAN, with Bader's analysis of the density", "program": "our DFT code", "known_error": "In our tests on over 100 crystals, our DFT code's and VASP's mean charges of an element differed by 0.01 e in the median, and by about 0.3 e at most, in perchlorates, where our DFT code's match a calculation with all the electrons."}, "notes": ["A Bader charge is not an oxidation state: in a salt it's usually smaller, and in an alloy it also counts how the atoms share the space.", "Our own script averages the atoms' charges, and gives any maximum of the density on a bond between two like atoms of a non-metal or metalloid to those atoms.", "Electrons between the atoms, as in an electride, count as an atom's unless the density has a maximum there."], "structure": {"cell": {"a": 5.789, "c": 13.141}, "sites": [["Ba", "6c", 0, 0, 0.3718], ["Pd", "9d", 0.5, 0, 0.5], ["Cu", "3a", 0, 0, 0]], "relaxed_in": "r²SCAN", "starting_structure": "a guess, made by putting other elements into a known structure and scaling its cell"}, "values": {"mean_charges_e": {"Ba": 1.12, "Pd": -0.68, "Cu": -0.18}, "mean_basin_volumes_Å3": {"Ba": 23.2, "Pd": 21.4, "Cu": 16.4}}, "ground_state": {"method": "r²SCAN", "program": "our DFT code", "energy_above_hull_meV_per_atom": 52, "magnetic_order": "none"}, "run_times": {"this_property": ["Our DFT code, r²SCAN single point with Bader charges (6 atoms, 9×9×9 k-mesh): 17 s on 4 vCPUs (AMD EPYC)."]}}